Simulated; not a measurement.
{"formula": "Mg2Pt5Au", "space_group": "Pbam", "property": "Bader charges", "method": {"name": "r²SCAN, with Bader's analysis of the density", "program": "our DFT code", "known_error": "In our tests on over 100 crystals, our DFT code's and VASP's mean charges of an element differed by 0.01 e in the median, and by about 0.3 e at most, in perchlorates, where our DFT code's match a calculation with all the electrons."}, "notes": ["A Bader charge is not an oxidation state: in a salt it's usually smaller, and in an alloy it also counts how the atoms share the space.", "Our own script averages the atoms' charges, and gives any maximum of the density on a bond between two like atoms of a non-metal or metalloid to those atoms.", "Electrons between the atoms, as in an electride, count as an atom's unless the density has a maximum there.", "The values leave out spin–orbit coupling."], "values": {"mean_charges_e": {"Mg": 1.66, "Pt": -0.57, "Au": -0.47}, "mean_basin_volumes_Å3": {"Mg": 5.0, "Pt": 19.0, "Au": 19.0}}, "structure": {"cell": {"a": 5.588, "b": 11.172, "c": 3.966}, "sites": [["Mg", "4g", 0.2499, 0.1256, 0], ["Pt", "2b", 0, 0, 0.5], ["Pt", "4g", 0.2556, 0.3718, 0], ["Pt", "4h", -0.0071, 0.7515, 0.5], ["Au", "2d", 0, 0.5, 0.5]], "relaxed_in": "r²SCAN", "starting_structure": "a guess, made by putting other elements into another crystal's structure, and relaxing or resizing it with learned potentials"}, "ground_state": {"method": "r²SCAN", "program": "our DFT code", "energy_above_hull_meV_per_atom": 21, "magnetic_order": "none"}, "run_times": {"this_property": ["Our DFT code, r²SCAN single point with Bader charges (16 atoms, 378 k-points): 17 s on 16 vCPUs (AMD EPYC)."]}}